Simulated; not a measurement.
{"property": "how strain changes a point defect's energies", "host": "wurtzite GaN", "formula": "GaN", "defect": "Cd on a site of Ga paired with Ge on a site of Ga", "symbol": "Cd_Ga–Ge_Ga", "method": "Plane-wave PAW DFT, in a supercell of 300 sites with one k-point at Γ, Gaussian smearing of 0.01 eV and no symmetry, at 0 K and without vibrations, dispersion or spin–orbit coupling. Each charge starts from its own lowest site, structure and spin, which a search of many sites, rebonded shapes and random moves had found in r²SCAN and HSE06, without strain and with an older build. HSE06 relaxed the atoms to 0.005 eV/Å without strain, and to 0.01 at each strain of the series. DD-r²SCAN, r²SCAN and HSEsol each moved the atoms again, without strain. Each method has its own lattice and elastic constants, and its cutoff's middle is 510 eV in HSE06, 570 eV in DD-r²SCAN, 570 eV in r²SCAN and 570 eV in HSEsol. DD-r²SCAN is a dielectric-dependent global hybrid on r²SCAN, whose 18.4% of exact exchange is the inverse of r²SCAN's optical permittivity. G₀W₀ gives only the slope of the host's gap, on r²SCAN's orbitals and lattice and among 6×6×2 k-points, and warned that its gap or screening isn't converged. Each relaxed cell was searched for lower electronic states, with an open shell's net spin held. A strained one starts from the unstrained structure and magnetic order, so another form may come lower under strain. Dipoles come from the stress less the perfect supercell's, averaged over the defect's own symmetry. Charged formation energies have Kumagai and Oba's correction, with r²SCAN's static permittivity and its slope in the strain. Their dipoles take the band edge's own slope, in place of the program's estimated offset.", "known_error": "Against measurements, and as a share of their mean size, HSE06 missed the volumes of 12 dopants in Si, Ge, GaAs and diamond by 20% on average, the pressure shifts of 16 levels in Si, Ge, GaAs and InP by 19%, and the traceless dipoles of 6 defects in Si and diamond by 26%, with every clear sign right. Most of those levels' shifts are largely the band's own. No other host was checked, and so no oxide or nitride.", "definitions": "Strain and stress are positive in tension. The conventional cell's a lies along x and its b in the plane of x and y, and tensors are listed as xx, yy, zz, yz, xz and xy. The elastic dipole is minus the formation energy's slope in the strain, with the atoms' chemical potentials fixed. The relaxation volume is that energy's slope in the pressure, where 1 Å³ is 6.24 meV/GPa. It's the crystal's change of volume at a fixed number of sites. An atom's listed neighbours are only its nearest, and may leave out bonds that are over about a tenth longer. A charged defect's values depend on where its electrons go, and have the Fermi level tied to the valence band's top unless they name the conduction band. Where a strain splits either edge, dipoles and slopes take its mean, while the series takes the highest valence state and the lowest conduction one. Under biaxial strain the crystal is a film on the named plane with a free face, and under uniaxial stress a bar along the named direction with free sides, both by linear elasticity. Slopes are for the printed orientation under each equivalent plane or direction. The series takes at each sign the one that lowers the energy most, as if the defect could turn. Each charge is oriented and turned by itself, so the difference of two charges' printed slopes needn't be a level's. The values hold only for the printed form and its copies under the host's symmetry. Any form on an unlike site or along an unlike bond (basal instead of along c, or the reverse) wasn't strained, though it can lie close in energy and have slopes of the other sign.", "notes": ["r²SCAN has no value for the charge +1, since its spin was shared out differently.", "In HSE06 a first series tipped the charge +1 into a form that is 0.04 eV lower even without strain, and all its values are for that form."], "host_crystal": {"space_group": "P6_3mc", "a_b_c_Å": {"HSE06": [3.185, 3.185, 5.178], "DD-r²SCAN": [3.171, 3.171, 5.157], "r²SCAN": [3.184, 3.184, 5.184], "HSEsol": [3.162, 3.162, 5.143]}, "volume_per_atom_Å3": {"HSE06": 11.37, "DD-r²SCAN": 11.23, "r²SCAN": 11.38, "HSEsol": 11.13}, "bulk_modulus_GPa": {"HSE06": 199, "DD-r²SCAN": 209, "r²SCAN": 196, "HSEsol": 210}, "elastic_constants_in_HSE06_GPa": {"C11": 368, "C12": 134, "C13": 96, "C33": 402, "C44": 101, "C66": 117}, "band_gap_eV": {"HSE06": 3.22, "DD-r²SCAN": 3.81, "r²SCAN": 2.37, "HSEsol": 3.33}, "gap_under_pressure_meV_per_GPa": {"HSE06": 38.6, "DD-r²SCAN": 37.6, "r²SCAN": 35.7, "HSEsol": 36.7, "G₀W₀": 46.2}, "dipole_to_add_per_unit_charge_for_the_conduction_band_in_HSE06_eV": [5.9, 5.9, 11.2, 0.0, 0.0, 0.0]}, "states": [{"charge": 1, "net_spin_μB": 1, "structure_in_HSE06": {"point_group_within_0.04_Å": "1", "in_words": "One Cd has 4 N at 2.13 to 2.25 Å, and lies on a site of Ga, which in the perfect crystal has 4 neighbours at a mean 1.95 Å. One Ge has 4 N at 1.83 to 1.89 Å, and lies on a site of Ga, which in the perfect crystal has 4 neighbours at a mean 1.95 Å. The largest moments, in μB, are 0.46 on N.", "nearest_atoms_Å": ["Cd 0.80 1.42 0.01", "Ge -0.80 -1.42 -0.01", "N -0.92 0.28 -0.70", "N -2.32 -2.32 -0.62", "N -0.77 -1.40 1.88", "N 0.77 -2.28 -0.62", "N 0.86 3.41 -0.73", "N 0.85 1.36 2.15", "N 2.63 0.34 -0.73"]}, "Bader_charges_and_volumes_in_HSE06": "Cd +1.03 e and 15.2 Å³; Ge +2.12 e and 8.5 Å³; the perfect host's Ga +1.69 e and 9.1 Å³; the perfect host's N -1.69 e and 13.7 Å³", "elastic_dipole_eV": {"HSE06": [9.0, 10.4, 8.6, -0.6, 0.4, 2.6], "DD-r²SCAN": [9.6, 11.4, 9.0, -0.6, 0.5, 2.5], "HSEsol": [9.1, 10.0, 8.6, -0.6, 0.3, 2.9]}, "relaxation_volume_Å3": {"HSE06": 7.5, "DD-r²SCAN": 7.7, "HSEsol": 7.1}, "relaxation_volume_with_the_Fermi_level_at_the_conduction_band_Å3": {"HSE06": 13.7, "DD-r²SCAN": 13.7, "HSEsol": 12.9}, "slopes_of_the_formation_energy": {"meV_per_%_of_biaxial_strain": {"(0 0 1)": {"HSE06": -153, "DD-r²SCAN": -166, "HSEsol": -148}}, "meV_per_%_of_strain_under_uniaxial_stress": {"[1 0 0]": {"HSE06": -43, "DD-r²SCAN": -44, "HSEsol": -44}, "[1 1 0]": {"HSE06": -87, "DD-r²SCAN": -91, "HSEsol": -86}, "[0 1 0]": {"HSE06": -27, "DD-r²SCAN": -33, "HSEsol": -19}}}}, {"charge": 0, "net_spin_μB": 0, "structure_in_HSE06": {"point_group_within_0.1_Å": "1", "in_words": "One Cd has 4 N at 2.16 to 2.21 Å, and lies on a site of Ga, which in the perfect crystal has 4 neighbours at a mean 1.95 Å. One Ge has 4 N at 1.82 to 1.89 Å, and lies on a site of Ga, which in the perfect crystal has 4 neighbours at a mean 1.95 Å.", "nearest_atoms_Å": ["Cd 0.82 1.40 0.01", "Ge -0.82 -1.40 -0.01", "N -0.97 0.29 -0.69", "N -2.35 -2.31 -0.61", "N -0.80 -1.39 1.88", "N 0.74 -2.27 -0.61", "N 0.80 3.43 -0.71", "N 0.80 1.38 2.18", "N 2.58 0.36 -0.71"]}, "Bader_charges_and_volumes_in_HSE06": "Cd +1.01 e and 15.1 Å³; Ge +2.12 e and 8.5 Å³", "elastic_dipole_eV": {"HSE06": [8.6, 9.4, 8.3, 0.0, -0.2, 0.5], "DD-r²SCAN": [9.1, 9.9, 8.7, 0.0, -0.2, 0.5], "r²SCAN": [8.8, 9.6, 8.5, 0.0, -0.2, 0.5], "HSEsol": [8.7, 9.4, 8.4, 0.0, -0.1, 0.5]}, "relaxation_volume_Å3": {"HSE06": 7.0, "DD-r²SCAN": 7.1, "r²SCAN": 7.3, "HSEsol": 6.8}, "slopes_of_the_formation_energy": {"meV_per_%_of_biaxial_strain": {"(0 0 1)": {"HSE06": -140, "DD-r²SCAN": -147, "r²SCAN": -144, "HSEsol": -139}}, "meV_per_%_of_strain_under_uniaxial_stress": {"[1 0 0]": {"HSE06": -43, "DD-r²SCAN": -44, "r²SCAN": -43, "HSEsol": -42}, "[1 1 0]": {"HSE06": -56, "DD-r²SCAN": -58, "r²SCAN": -57, "HSEsol": -55}, "[0 1 0]": {"HSE06": -44, "DD-r²SCAN": -46, "r²SCAN": -45, "HSEsol": -43}}}}], "levels": [{"transition": "(+1/0)", "above_the_valence_band_eV": {"HSE06": 0.15, "DD-r²SCAN": 0.38, "HSEsol": 0.12}, "growth_of_its_distance_from_the_valence_band_meV_per_GPa": {"HSE06": -3, "DD-r²SCAN": -4, "HSEsol": -2}, "growth_of_its_distance_from_the_conduction_band_meV_per_GPa": {"HSE06": 42, "DD-r²SCAN": 41, "HSEsol": 39}}], "agreement_of_the_methods": "Each of the defect's volumes and slopes has 3 to 4 methods. Of the 12 that aren't close to zero, they agree on every sign, and their range is a median 6% of the largest size.", "series_in_HSE06": {"hydrostatic_pressure": {"volume_change_%": [-1.5, 0.0, 1.5], "pressure_GPa": [3.09, 0.0, -2.88], "band_gap_eV": [3.341, 3.225, 3.11], "charge_+1": {"change_in_formation_energy_meV": [141, 0, -138], "the_same_at_the_conduction_band_meV": [257, 0, -253], "mean_distance_from_Cd_to_its_4_nearest_N_Å": [2.162, 2.174, 2.187], "mean_distance_from_Ge_to_its_4_nearest_N_Å": [1.862, 1.87, 1.878]}, "charge_0": {"change_in_formation_energy_meV": [133, 0, -129], "mean_distance_from_Cd_to_its_4_nearest_N_Å": [2.167, 2.178, 2.189], "mean_distance_from_Ge_to_its_4_nearest_N_Å": [1.863, 1.871, 1.879]}, "(+1/0)_above_the_valence_band_eV": [0.142, 0.15, 0.158]}, "biaxial_strain_on_(0 0 1)": {"strain_%": [-2.0, -1.0, 0.0, 1.0, 2.0], "stress_GPa": [-9.77, -4.71, 0.0, 4.37, 8.4], "volume_change_per_unit_strain": 1.52, "band_gap_eV": [3.321, 3.282, 3.225, 3.094, 2.944], "rise_of_the_valence_top_beyond_its_mean_slope_meV": [15, 4, 0, 62, 137], "charge_+1": {"change_in_formation_energy_meV": [293, 150, 0, -97, -194], "the_same_at_the_conduction_band_meV": [389, 207, 0, -228, -475], "mean_distance_from_Cd_to_its_4_nearest_N_Å": [2.147, 2.16, 2.174, 2.189, 2.204], "mean_distance_from_Ge_to_its_4_nearest_N_Å": [1.855, 1.862, 1.87, 1.877, 1.885]}, "charge_0": {"change_in_formation_energy_meV": [277, 140, 0, -141, -282], "mean_distance_from_Cd_to_its_4_nearest_N_Å": [2.154, 2.165, 2.178, 2.191, 2.203], "mean_distance_from_Ge_to_its_4_nearest_N_Å": [1.856, 1.863, 1.871, 1.878, 1.886]}, "(+1/0)_above_the_valence_band_eV": [0.133, 0.139, 0.15, 0.106, 0.062]}, "uniaxial_stress_along_[1 0 0]_unless_another_is_named": {"strain_%": [-1.0, 0.0, 1.0], "stress_GPa": [-3.15, 0.0, 3.02], "volume_change_per_unit_strain": 0.52, "band_gap_eV": [3.206, 3.225, 3.166], "rise_of_the_valence_top_beyond_its_mean_slope_meV": [39, 0, 36], "charge_+1": {"direction": ["[0 1 0]", null, "[1 1 0]"], "change_in_formation_energy_meV": [56, 0, -52], "the_same_at_the_conduction_band_meV": [37, 0, -111], "mean_distance_from_Cd_to_its_4_nearest_N_Å": [2.168, 2.174, 2.179], "mean_distance_from_Ge_to_its_4_nearest_N_Å": [1.867, 1.87, 1.872]}, "charge_0": {"direction": ["[1 0 0]", null, "[1 1 0]"], "change_in_formation_energy_meV": [41, 0, -57], "mean_distance_from_Cd_to_its_4_nearest_N_Å": [2.174, 2.178, 2.183], "mean_distance_from_Ge_to_its_4_nearest_N_Å": [1.868, 1.871, 1.873]}, "(+1/0)_above_the_valence_band_eV": [0.135, 0.15, 0.145]}}, "run_times": ["HSE06 relaxation and search for lower states of the perfect supercell, in the DFT code (300 atoms): 44 s on one H100.", "HSE06 relaxation and search for lower states, in the DFT code, 3 runs (300 atoms): 50 to 67 s each on one H100.", "HSE06 relaxations and searches for lower states under strain of the perfect supercell, in the DFT code, 5 runs (300 atoms): 83 to 145 s each on one H200.", "HSE06 relaxations and searches for lower states under strain, in the DFT code, 3 runs (300 atoms): 361 to 402 s each on one H100.", "DD-r²SCAN relaxation and search for lower states of the perfect supercell, in the DFT code (300 atoms): 58 s on one H200.", "DD-r²SCAN relaxation and search for lower states, in the DFT code, 2 runs (300 atoms): 66 to 81 s each on one H100.", "r²SCAN relaxation and search for lower states of the perfect supercell, in the DFT code (300 atoms): 103 s on 32 vCPUs (AMD EPYC).", "r²SCAN relaxation and search for lower states, in the DFT code, 2 runs (300 atoms): 166 to 447 s each on 32 vCPUs (AMD EPYC 9755).", "HSEsol relaxation and search for lower states of the perfect supercell, in the DFT code (300 atoms): 53 s on one H200.", "HSEsol relaxation and search for lower states, in the DFT code, 2 runs (300 atoms): 62 to 68 s each on one H100."]}